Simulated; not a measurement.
{"title": "A surface atom hands back one end group and leaves with two (the surface: Si(110), with one H on each top Si atom; the site: 1; the atom's end groups: Br₃; the atom's bonds to the solid: 1; the earlier steps: 2 × HBr; the group that moves: Br)", "sort": "a surface atom hands back one end group and leaves with two", "series": [{"series": "A surface atom hands back one end group and leaves with two (the atom's end groups: Br₃; the atom's bonds to the solid: 1; the earlier steps: 2 × HBr; the group that moves: Br)", "what_changes": "the surface and its site", "here": "Si(110), with one H on each top Si atom; site 1; (*Si)SiBr₃"}, {"series": "A surface atom hands back one end group and leaves with two (the surface: Si(110), with one H on each top Si atom; the site: 1; the atom's end groups: X₃; the atom's bonds to the solid: 1; the earlier steps: 2 × HX; the group that moves: X)", "what_changes": "the halogen X", "here": "Br"}], "method": "The structures were to be converged with r²SCAN+rVV10 on a slab, in VASP 6.6.1, after any search for them with a learned potential.", "no_result": "The step wasn't searched, since the product of the earlier step (*Si)(*SiH)SiBr₂ + HBr(g) → (*Si)SiBr₃ + *SiH₂ rearranged as it relaxed. ", "run_times": ["r²SCAN+rVV10 relaxation in VASP, with the learned potential PET-MAD choosing the steps (84 atoms): 558 s on 16 vCPUs (AMD EPYC).", "r²SCAN+rVV10 single point in VASP, after a rough start in RPBE, 7 runs (84 to 88 atoms): 206 to 386 s each on 32 vCPUs (AMD EPYC, Intel Xeon).", "search for the lowest product with the learned potential PET-MAD and D3(BJ), 3 runs (86 to 88 atoms): 214 to 366 s each on 16 vCPUs (AMD EPYC).", "r²SCAN+rVV10 relaxation in VASP, with the learned potential PET-MAD choosing the steps, 6 runs (84 to 88 atoms): 258 to 644 s each on 32 vCPUs (AMD EPYC, Intel Xeon).", "r²SCAN+rVV10 relaxation of a molecule in VASP, with the learned potential PET-MAD choosing the steps (2 atoms): 61 s on 8 vCPUs (AMD EPYC).", "r²SCAN+rVV10 single point of a molecule in VASP, after a rough start in RPBE (2 atoms): 95 s on 8 vCPUs (AMD EPYC)."]}